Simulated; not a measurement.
{"material": "P6/mmm ZrB₂(10-11) on F-43m GaN(110)", "family": "metals on semiconductors and insulators", "design": {"substrate": "GaN F-43m", "film": "ZrB2", "fit": 1}, "method": "One abrupt interface between two stoichiometric slabs in vacuum, at 0 K, with the film strained to the substrate. Indices are on the axes of each space group's standard setting. Each crystal was relaxed beforehand in r²SCAN+rVV10 in VASP. The learned potential PET-MAD ranked its faces and endings, and with D3 chose the arrangement, and but for magnetic metals and some other magnets set the film's thinning and inner displacements and each slab's far face, which DFT holds as they are. r²SCAN+rVV10 in our DFT code (PAW, 480 eV, dipole correction) relaxed up to 6 Å on each side of the interface, and the same atoms of each slab alone, for up to three pairs of endings. The values are those of the pair with the highest work of separation less the cost of its two cuts, which is the potential's less what the bare slabs gain in DFT. Band edges are those of the unstrained bulk crystals in HSE06, plus any spin–orbit shift from r²SCAN in VASP, lined up by the atoms' potentials in each slab's middle, and followed to the interface along any field there.", "check_against_measurements": {"summary": "The barriers were compared with published measurements on 249 pairs, whatever face was measured and with a pair's two barriers related by its measured gap, and were 0.45 eV off for electrons and 0.53 for holes (root mean square), with the largest misses on wide gaps. Their differences between two substrates under one metal beat predicting none, though for electrons only narrowly without the gaps of over 5 eV, but those between two metals on one substrate didn't: they were 0.44 eV off against 0.38, though 70% of those measured at 0.2 eV or more had the right sign. The works were compared with those of 62 pairs, mostly from liquid drops on ceramics or glass and then raised by 28% (the median by which the solid metals' calculated surface energies exceed their liquids' measured surface tensions), and were 0.76 J/m² too high on average, most of all on nitrides, SiC and diamond, and their differences were worse than predicting none (1.04 against 0.54 J/m²). The dipole is unchecked. Where two metals' barriers were calculated to differ by 0.65 eV or more, the measured difference was typically a third of that, so a ranking of metals is the calculation's, and may not hold in real contacts. The 25 electron barriers that were calculated at 0.6 eV or less, with 1.5 eV or more for holes, were 0.5 eV too low on average. About a fifth of the library was added after this comparison: most of its magnets, ordered alloys and semimetals, every crystal of over 24 atoms, and those with Pr, Nd or a noble gas. Eleven electron barriers with those metals, seven of them Cr's, were then 0.77 eV off, or 0.43 without Cr on BN, which was 2.2 eV too low. Three more were stopped unfinished.", "properties": {"electron barrier": {"bar": "missed, with an error in a change of substrate of 0.63 eV, against a bar of 0.40 and 1.31 for predicting no change", "least_change_taken_as_resolved": "0.65 eV"}, "hole barrier": {"bar": "missed, with an error in a change of substrate of 0.80 eV, against a bar of 0.40 and 1.71 for predicting no change", "least_change_taken_as_resolved": "0.8 eV"}}, "failed": {"a barrier's change between two metals on one substrate": "an error of 0.44 eV, against a bar of 0.40 and 0.38 for predicting no change", "work of separation": "an error in a change of 1.04 J/m², against a bar of 0.45 and 0.54 for predicting no change"}}, "known_limit": "Against measurements of liquid metals on crystals with a gap, this method's works of separation did worse than predicting no change. They are those of ideal, clean faces, and can be many times the measured ones, above all on diamond, SiC and nitrides. Our DFT code often warns that a k-mesh, which is shifted off Γ, lacks the crystal's symmetry. For 107 bulk crystals with that warning, the HSE06 gaps were within 0.1 eV of VASP's. Its effect on the slabs is untested.", "warnings": ["Nothing tests how far the two crystals would react in time, or whether this interface could be grown. Other faces, endings or oxygen contents can give very different values."], "substrate": {"formula": "GaN", "space_group": "F-43m", "lattice_lengths_A": [4.497, 4.497, 4.497], "face": "(110)", "cells_in_the_ending": 1, "outer_planes_before_relaxing": "GaN, GaN at 1.6 Å", "on_the_relaxed_bare_face": "each element's outermost atom lies at a depth of 0.0 Å for N and 0.2 Å for Ga", "hse06_gap_eV": 3.0, "r2scan_rvv10_gap_without_spin_orbit_coupling_eV": 2.14, "spin_orbit_coupling_included": true, "bare_ionisation_energy_eV": 6.67, "bare_electron_affinity_eV": 3.66}, "film": {"formula": "ZrB2", "space_group": "P6/mmm", "lattice_lengths_A": [3.165, 3.165, 3.547], "face": "(10-11)", "cells_in_the_ending": 1, "outer_planes_before_relaxing": "B, Zr at 0.4 Å, B at 0.7 Å, B at 2.2 Å", "on_the_relaxed_bare_face": "each element's outermost atom lies at a depth of 0.0 Å for B and 0.2 Å for Zr", "note": "The lattice lengths are the unstrained crystal's, and the bare levels the strained film's.", "bare_work_function_eV": 4.17}, "fit": "2 cells of ZrB₂(10-11) on 2 of GaN(110), with [1-210] along [1-10], in 28.6 Å² and 84 atoms; the film is strained by +0.5% and +0.3% in the plane and +0.1% along its normal", "values": {"electron_barrier_eV": 1.0, "hole_barrier_eV": 2.0, "work_of_separation_J_per_m2": 2.87, "shortest_distance_across_A": 2.1, "interface_dipole_eV": -0.49}, "standard_errors": {}, "definitions": {"electron_barrier_eV": "The substrate's conduction edge less the Fermi level.", "hole_barrier_eV": "The Fermi level less the substrate's valence edge.", "work_of_separation_J_per_m2": "The energy to part the interface into two relaxed slabs, with the film still strained.", "shortest_distance_across_A": "The shortest distance between an atom of the substrate and one of the film.", "interface_dipole_eV": "How far joining raises the film's levels against the substrate's, from where a common vacuum level puts them."}, "search": ["the learned potential PET-MAD, with D3's dispersion, relaxed 32 placings, and has a work of separation of 3.21 J/m² for this one", "GaN ends, before relaxing and in one cell of its face, in GaN, GaN at 1.6 Å", "ZrB₂ ends, before relaxing and in one cell of its face, in B, Zr at 0.4 Å, B at 0.7 Å, B at 2.2 Å"], "other_endings": [], "bonding": "shortest distance across 2.10 Å (B–Ga, the film's atom first); contacts within 1.17 times their covalent radii and 0.7 Å of both atoms' shortest: B–Ga 3.5 per nm² at 2.10 Å, Zr–N 10.5 per nm² at 2.16–2.55 Å, Zr–Ga 3.5 per nm² at 2.75 Å", "structure": {"cell_A": [[3.18, 0.0, 0.0], [0.0, 8.993, 0.0], [0.0, 0.0, 44.8]], "symbols": "Ga N Ga N Ga N Ga N Ga N Ga N Ga N Ga N Ga N Ga N Ga N Ga N Ga N Ga N Ga N Ga N Ga N Ga N Ga N Ga N Ga N Ga N Ga N Ga N B Zr B B Zr B B Zr B B Zr B B Zr B B Zr B B Zr B B Zr B B Zr B B Zr B B Zr B B Zr B", "substrate_atoms": 48, "positions_from_the_learned_potential_A": [[1.59, 2.47, 7.32], [0.0, 3.36, 7.09], [0.0, 0.02, 8.65], [1.59, 1.12, 8.69], [1.59, 2.26, 10.3], [0.0, 3.38, 10.27], [0.0, 0.0, 11.87], [1.59, 1.12, 11.87], [1.59, 2.25, 13.46], [0.0, 3.37, 13.46], [3.18, 0.0, 15.05], [1.59, 1.12, 15.05], [1.59, 2.25, 16.64], [3.18, 3.37, 16.64], [0.0, 0.0, 18.23], [1.59, 1.12, 18.23], [1.59, 2.25, 19.81], [3.18, 3.37, 19.82], [3.18, 0.03, 21.36], [1.59, 1.15, 21.42], [1.59, 2.24, 23.05], [3.17, 3.37, 23.04], [3.18, 8.83, 24.51], [1.59, 1.1, 24.61], [1.59, 6.96, 7.32], [0.0, 7.86, 7.09], [0.0, 4.51, 8.65], [1.59, 5.61, 8.69], [1.59, 6.75, 10.3], [0.0, 7.88, 10.27], [0.0, 4.5, 11.87], [1.59, 5.62, 11.87], [1.59, 6.74, 13.46], [0.0, 7.87, 13.46], [3.18, 4.5, 15.05], [1.59, 5.62, 15.05], [1.59, 6.74, 16.64], [3.18, 7.87, 16.64], [0.0, 4.5, 18.23], [1.59, 5.62, 18.23], [1.59, 6.74, 19.8], [3.18, 7.87, 19.81], [3.18, 4.48, 21.4], [1.59, 5.59, 21.37], [1.59, 6.74, 22.91], [3.18, 7.84, 22.91], [3.18, 4.53, 24.58], [1.59, 5.66, 24.5], [1.56, 3.79, 37.71], [3.15, 5.7, 37.46], [3.15, 3.18, 37.24], [3.15, 2.02, 35.68], [1.56, 3.99, 35.29], [3.15, 5.95, 34.98], [3.15, 4.83, 33.51], [3.15, 2.3, 33.16], [1.56, 4.28, 32.8], [1.56, 3.16, 31.36], [3.15, 5.13, 31.0], [3.15, 2.6, 30.63], [1.56, 5.96, 29.18], [1.56, 3.44, 28.84], [3.15, 5.43, 28.47], [3.15, 4.25, 26.99], [1.56, 6.24, 26.58], [1.56, 3.64, 26.49], [3.15, 8.29, 37.71], [1.56, 1.2, 37.46], [1.56, 7.67, 37.24], [1.56, 6.52, 35.68], [3.15, 8.49, 35.29], [1.56, 1.46, 34.98], [1.56, 0.34, 33.51], [1.56, 6.8, 33.16], [3.15, 8.77, 32.8], [3.15, 7.65, 31.36], [1.56, 0.64, 31.0], [1.56, 7.09, 30.64], [3.15, 1.48, 29.15], [3.15, 7.93, 28.89], [1.56, 0.92, 28.45], [1.56, 8.72, 27.14], [3.14, 1.72, 26.46], [3.15, 8.19, 26.5]], "relaxed_positions_A": [[1.59, 2.47, 7.32], [0.0, 3.36, 7.09], [0.0, 0.02, 8.65], [1.59, 1.12, 8.69], [1.59, 2.26, 10.3], [0.0, 3.38, 10.27], [0.0, 0.0, 11.87], [1.59, 1.12, 11.87], [1.59, 2.25, 13.46], [0.0, 3.37, 13.46], [3.18, 0.0, 15.05], [1.59, 1.12, 15.05], [1.59, 2.25, 16.64], [3.18, 3.37, 16.64], [0.0, 0.0, 18.23], [1.59, 1.12, 18.23], [1.59, 2.25, 19.82], [3.18, 3.37, 19.82], [3.18, 0.03, 21.37], [1.59, 1.15, 21.42], [1.59, 2.23, 23.07], [3.18, 3.36, 23.04], [3.18, 8.82, 24.51], [1.58, 1.07, 24.62], [1.59, 6.96, 7.32], [0.0, 7.86, 7.09], [0.0, 4.51, 8.65], [1.59, 5.61, 8.69], [1.59, 6.75, 10.3], [0.0, 7.88, 10.27], [0.0, 4.5, 11.87], [1.59, 5.62, 11.87], [1.59, 6.74, 13.46], [0.0, 7.87, 13.46], [3.18, 4.5, 15.05], [1.59, 5.62, 15.05], [1.59, 6.74, 16.64], [3.18, 7.87, 16.64], [0.0, 4.5, 18.23], [1.59, 5.62, 18.23], [1.59, 6.74, 19.8], [3.18, 7.87, 19.81], [3.18, 4.47, 21.41], [1.59, 5.58, 21.37], [1.59, 6.73, 22.91], [3.18, 7.84, 22.89], [3.18, 4.53, 24.59], [1.59, 5.68, 24.5], [1.56, 3.83, 37.75], [3.15, 5.73, 37.5], [3.15, 3.21, 37.28], [3.15, 2.06, 35.72], [1.56, 4.03, 35.33], [3.15, 5.99, 35.02], [3.15, 4.87, 33.55], [3.15, 2.34, 33.19], [1.56, 4.31, 32.84], [1.56, 3.19, 31.39], [3.15, 5.17, 31.04], [3.15, 2.63, 30.66], [1.56, 6.0, 29.2], [1.56, 3.48, 28.85], [3.15, 5.44, 28.49], [3.15, 4.26, 27.03], [1.57, 6.28, 26.57], [1.55, 3.64, 26.49], [3.15, 8.32, 37.75], [1.56, 1.24, 37.5], [1.56, 7.71, 37.28], [1.56, 6.56, 35.72], [3.15, 8.52, 35.33], [1.56, 1.49, 35.02], [1.56, 0.37, 33.55], [1.56, 6.83, 33.19], [3.15, 8.81, 32.84], [3.15, 7.69, 31.39], [1.56, 0.68, 31.03], [1.56, 7.12, 30.68], [3.15, 1.51, 29.18], [3.15, 7.96, 28.9], [1.56, 0.94, 28.48], [1.56, 8.73, 27.17], [3.15, 1.75, 26.47], [3.16, 8.2, 26.52]], "largest_force_eV_per_A": 0.043}, "run_times": ["structure search with the learned potential PET-MAD and D3 (84 atoms): 149 s on 16 vCPUs (Intel Xeon).", "r²SCAN+rVV10 potentials and edges of a bulk crystal in our DFT code (2 atoms): 6 s on 16 vCPUs (AMD EPYC).", "HSE06 band edges of a bulk crystal in our DFT code (2 atoms): 4 s on 16 vCPUs (AMD EPYC).", "r²SCAN+rVV10 relaxation of a slab in our DFT code, 3 runs (36 to 84 atoms): 48 to 146 s each on 16 vCPUs (Intel Xeon).", "r²SCAN+rVV10 single point of a slab in our DFT code, 3 runs (36 to 84 atoms): 45 to 249 s each on 16 vCPUs (Intel Xeon)."]}